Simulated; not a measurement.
{"formula": "FrTa(PO4)2", "space_group": "C2/m", "property": "orbital make-up of the electronic states", "method": {"name": "r²SCAN, with Löwdin's projections of the states", "program": "our DFT code", "known_error": "In our tests on 61 crystals, our DFT code and VASP agreed within 0.05 eV on a centre and 1 point on a share nine times in ten, but another choice of orbitals often changes a share by 10 to 60% of itself, and typically moves a centre by 0.1 eV, or by 0.3 for an early metal's d and 0.7 for a metal's p."}, "notes": ["Our DFT code projects the states on free atoms' orbitals, made orthogonal by Löwdin's method, and our own script averages over energy, so counts and shares are approximate.", "A shell's centre is the mean energy of the middle 80% of its filled states, over all its element's atoms, and its marks are the means around their 10% and 90% points. Its count includes its share of the bonds, so a formally empty shell has one too.", "What a shell has below the lowest energy that is counted, as in the 2s bands of N, O and F, is left out, so its count can be short.", "Energies are from the valence-band top, and states are counted down to −12 eV. A shell may have gaps between its marks, so its centre is a mean and needn't be a level. Weight in a distant band can pull a mark far out, and the centre too.", "The shares of the highest filled and the lowest empty state are means over any states that are degenerate with them. Those within 0.3 eV can differ, since a flatter band nearby can outweigh that state.", "The rest of the states lies in shells that aren't named, such as most elements' outer s, or in no orbital, as between the atoms. Most metals' empty p shells aren't projected on, so their neighbours' counts and shares take in part of that weight.", "These states are calculated without spin–orbit coupling, which would split Ta 5d.", "The remaining notes are on the crystal's structure and ground state.", "Nearly all the compounds of Fr from which the hull is built are copies of like elements' compounds, so a missing competing phase is likelier than usual.", "In a wide-gap oxide of Ti, V, Nb, Ta, Mo or W, the gap in r²SCAN is typically 0 to 15% below the measured edge of absorption, by our tests."], "structure": {"cell": {"a": 8.768, "b": 5.251, "c": 9.08, "beta": 93.31}, "sites": [["Fr", "2a", 0, 0, 0], ["Ta", "2c", 0, 0, 0.5], ["P", "4i", 0.3555, 0, 0.6879], ["O", "4i", 0.2099, 0, 0.5812], ["O", "4i", 0.3228, 0, 0.8457], ["O", "8j", 0.0502, 0.2637, 0.3562]], "relaxed_in": "r²SCAN", "starting_structure": "a guess, made by putting other elements into another crystal's structure, with its cell estimated from like compounds, by learned potentials and a fit to DFT's volumes"}, "values": {"filled_shells": {"Ta 5d": {"electrons_per_atom": 2.3, "centre_eV": -4.86, "lower_mark_eV": -8.5, "upper_mark_eV": -2.0}, "P 3p": {"electrons_per_atom": 1.1, "centre_eV": -5.01, "lower_mark_eV": -7.4, "upper_mark_eV": -1.6}, "O 2p": {"electrons_per_atom": 5.0, "centre_eV": -2.82, "lower_mark_eV": -6.8, "upper_mark_eV": -0.3}}, "shares_within_0.3_eV_of_the_valence_band_top_percent": {"O 2p": 95, "P 3p": 1, "the rest": 3}, "shares_within_0.3_eV_of_the_conduction_band_bottom_percent": {"Ta 5d": 73, "O 2p": 14, "P 3p": 6, "the rest": 7}, "shares_of_the_highest_filled_state_percent": {"O 2p": 96, "P 3p": 1, "the rest": 3}, "shares_of_the_lowest_empty_state_percent": {"Ta 5d": 73, "O 2p": 10, "P 3p": 8, "the rest": 8}}, "ground_state": {"method": "r²SCAN", "program": "our DFT code", "energy_above_hull_meV_per_atom": 0, "magnetic_order": "none"}, "run_times": {"this_property": ["Our DFT code, r²SCAN single point with density of states (12 atoms, 108 k-points, 864-point k-mesh for the density of states): 39 s on 16 vCPUs (Intel Xeon)."]}}